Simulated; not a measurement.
{"material": "amorphous Ge₂₃Sb₁₈Te₅₉", "family": "chalcogenide glasses", "design": {"Ge": 23, "As": 0, "Sb": 18, "Si": 0, "Ga": 0, "chalcogens": {"Te": 100}}, "nominal_atomic_percent": {"Ge": 23, "Sb": 18, "Te": 59.0}, "method": "One small cell of this glass, which a learned potential quenched from the melt. r²SCAN-D3 in the DFT code relaxed the atoms without spin, in a cell whose volume the potential had set, and HSE06 was run on the result. A gap lies between a cell's highest filled and lowest empty levels at Γ. The gap without tail states leaves about four orbitals per hundred atoms out of each band. The formation energy is from the elements' crystals, with no correction. The quench is many orders of magnitude faster than any real melt's, and the glass has no hydrogen or pores, so a deposited film may be denser or lighter. This composition may crystallise or unmix when it is really melted. In tests r²SCAN-D3 lowered the potential's resting cells by 20 to 75 meV/atom, so the potential's structures are approximate.", "check_against_measurements": "None of these values has been checked against measurements.", "atoms_in_the_cell": {"Ge": 18, "Sb": 14, "Te": 46}, "shows_crystalline_order": false, "formation_energy_ev_per_atom": 0.026, "r2scan_gap_ev": 0.429, "r2scan_gap_without_tail_states_ev": 0.936, "hse06_gap_ev": 0.631, "hse06_gap_without_tail_states_ev": 1.201, "relaxation": {"converged": true, "steps": 16, "energy_change_ev": -2.71, "largest_force_left_ev_per_angstrom": 0.037}, "structure_from_the_learned_potential": {"cubic_cell_side_angstrom": 13.676, "positions_angstrom": {"Ge": [[10.783, 1.513, 9.722], [8.213, 2.648, 6.66], [0.314, 5.891, 10.402], [4.669, 2.153, 3.847], [2.365, 9.123, 10.846], [1.271, 12.118, 5.679], [4.728, 2.242, 8.034], [0.478, 1.614, 13.115], [7.707, 0.297, 3.16], [9.068, 4.71, 10.759], [5.269, 1.583, 13.672], [7.152, 8.971, 3.835], [9.952, 11.277, 2.718], [11.474, 5.112, 13.451], [12.623, 0.135, 2.912], [0.096, 10.966, 13.132], [2.984, 0.369, 2.897], [7.617, 12.383, 13.149]], "Sb": [[9.718, 11.411, 10.682], [0.397, 13.056, 9.774], [0.488, 3.928, 2.828], [6.631, 8.903, 13.187], [9.116, 7.336, 2.941], [13.26, 8.325, 2.558], [9.966, 3.757, 3.184], [10.746, 12.425, 6.849], [5.008, 5.093, 0.556], [4.831, 10.934, 7.421], [1.693, 2.022, 10.324], [8.514, 6.82, 6.97], [2.848, 5.578, 7.991], [0.128, 8.686, 6.827]], "Te": [[12.102, 4.739, 4.709], [3.407, 11.662, 4.166], [7.802, 9.295, 9.931], [5.701, 11.088, 10.139], [12.514, 0.883, 7.646], [0.313, 6.052, 0.832], [2.67, 2.773, 0.802], [12.254, 11.197, 4.021], [9.503, 2.843, 12.604], [0.891, 13.113, 1.095], [12.22, 2.519, 1.266], [2.372, 11.611, 11.688], [10.091, 4.034, 8.41], [1.646, 9.646, 1.245], [5.847, 0.949, 5.938], [6.577, 2.925, 2.063], [2.804, 8.944, 8.206], [9.935, 9.3, 1.029], [9.603, 13.411, 1.154], [7.811, 4.849, 4.976], [3.458, 4.344, 4.679], [11.674, 10.54, 8.813], [5.4, 12.829, 1.108], [2.818, 12.962, 7.757], [9.87, 1.341, 4.74], [8.05, 11.369, 4.552], [12.032, 13.495, 11.825], [4.382, 6.406, 2.932], [13.572, 8.304, 11.299], [6.098, 8.111, 6.061], [1.499, 7.754, 4.563], [5.3, 9.4, 2.039], [0.886, 1.037, 4.604], [4.151, 7.739, 12.278], [7.615, 6.328, 0.264], [6.495, 5.075, 10.83], [7.37, 1.141, 11.794], [5.957, 4.629, 8.144], [13.513, 5.972, 7.805], [2.176, 2.799, 7.444], [10.301, 6.869, 11.543], [4.374, 1.023, 10.387], [12.688, 3.848, 11.354], [2.784, 5.069, 10.826], [10.46, 8.206, 5.414], [8.782, 13.417, 8.771]]}}, "structure_relaxed_by_dft": {"cubic_cell_side_angstrom": 13.676, "positions_angstrom": {"Ge": [[10.366, 1.247, 9.593], [8.289, 2.526, 6.553], [0.3, 5.835, 10.305], [4.728, 2.175, 3.93], [2.456, 8.823, 10.572], [1.701, 12.402, 5.457], [4.806, 2.187, 8.238], [0.711, 1.577, 13.29], [7.162, 0.204, 2.608], [9.067, 4.823, 10.958], [5.286, 1.929, 13.214], [7.29, 9.13, 4.062], [10.227, 11.674, 2.868], [11.525, 4.958, 13.285], [12.732, 13.649, 2.987], [13.465, 10.839, 13.16], [3.196, 0.482, 2.711], [7.521, 12.512, 12.679]], "Sb": [[9.691, 11.162, 10.6], [0.14, 13.165, 9.827], [0.385, 4.095, 2.873], [7.129, 9.089, 13.336], [9.269, 7.509, 3.283], [13.166, 8.185, 2.57], [9.896, 3.743, 3.132], [10.874, 12.262, 6.805], [4.725, 5.783, 0.52], [4.73, 10.917, 7.143], [1.666, 1.936, 10.627], [8.694, 6.616, 7.261], [2.984, 5.498, 7.769], [13.667, 8.458, 6.645]], "Te": [[11.96, 4.903, 4.595], [3.758, 11.523, 4.238], [7.589, 9.041, 10.063], [5.405, 10.69, 10.14], [12.188, 1.011, 7.539], [0.138, 6.055, 0.707], [2.693, 2.675, 0.996], [13.143, 11.087, 4.987], [9.331, 3.052, 12.971], [0.778, 12.938, 0.955], [12.22, 2.338, 1.493], [1.871, 11.443, 11.493], [10.066, 4.272, 8.595], [1.449, 9.641, 1.297], [5.91, 0.984, 6.119], [6.491, 2.961, 2.092], [2.725, 8.849, 7.744], [10.033, 9.432, 1.345], [9.257, 13.407, 0.941], [7.855, 4.871, 5.091], [3.574, 4.401, 4.658], [11.786, 10.43, 8.776], [5.261, 13.01, 0.451], [2.588, 12.83, 7.855], [9.534, 1.253, 4.412], [8.099, 11.546, 4.549], [11.686, 13.609, 11.689], [4.769, 6.652, 3.191], [13.478, 8.286, 10.983], [6.26, 8.316, 6.313], [1.39, 7.338, 4.473], [5.575, 9.374, 2.118], [1.123, 1.124, 4.423], [4.399, 8.281, 12.818], [7.525, 6.264, 0.155], [6.485, 5.33, 11.015], [7.566, 1.365, 11.469], [6.012, 4.56, 8.279], [13.67, 5.571, 7.701], [2.322, 2.628, 7.584], [10.352, 6.928, 11.832], [4.416, 0.797, 10.489], [12.758, 3.725, 11.24], [2.86, 5.507, 10.651], [10.483, 8.339, 5.755], [8.553, 12.867, 8.683]]}}, "run_times": ["a learned potential's quench at 0.5 K/ps in LAMMPS, 4 melts to a run, 4 runs (400 atoms): 5,570 to 6,731 s each on 4 vCPUs (AMD EPYC).", "a learned potential's quench of 6 small cells in LAMMPS (78 atoms): 208 s on 4 vCPUs (AMD EPYC).", "r²SCAN-D3 relaxation, 6 runs (78 to 79 atoms): 244 to 568 s each on 16 vCPUs (AMD EPYC, Intel Xeon).", "r²SCAN-D3 single point, 6 runs (78 to 79 atoms): 9 to 31 s each on 16 vCPUs (AMD EPYC, Intel Xeon).", "HSE06 single point, 6 runs (78 to 79 atoms): 25 to 118 s each on 16 vCPUs (AMD EPYC, Intel Xeon)."]}